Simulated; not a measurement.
{"series": "Thermal ALD from Co(Me-amd)2 and Si3H8", "what_changes": "the film or its face", "about": "These values are gathered from the members' own records, and the series may have further members that aren't given here. A pair of members is compared in the methods that have both. The methods disagree on it if two put it in opposite orders, each by more than any stated margin, and it's otherwise too close to tell if one is within that margin. Signs are counted likewise. A percentage is null where the mean size is within the margin. Agreement between methods doesn't show that they're right.", "quantities": [{"quantity": "the lowest temperature at which the precursor by itself goes on depositing its metal, or a carbide, nitride, oxide or phosphide of it, in K", "methods_and_checks": ["Our own mean-field simulations of thermal ALD on one face of the film, every 25 °C from 50 to 650 °C, with rate constants from plane-wave DFT: rev-vdW-DF2's structures and vibrations, and each functional's single points. Doses are 10 Pa of the precursor for 2 s and 100 Pa of each co-reactant for 10 s. optB88-vdW is close kin to rev-vdW-DF2, and RPBE has no dispersion, which can give a molecule a false barrier to landing. The model has only the film's own surface and buries free carbon only where a quantity says so, so it can miss the decomposition that ends a real window. It assumes that by-products never return, so that an uphill cycle can run, that a dose of Si or B limits itself, and that just one layer of a compound film can react in a cycle, and mixes freely. It also assumes that H and a co-reactant's own species don't crowd the precursor's, though in DFT's layers they do. Many windows rest on that, so a note gives rev-vdW-DF2's value with shared crowding where it differs. Each cycle has its own list of steps, whose choice can change a carbon-bearing precursor's growth hundreds of times, and decide whether there is any. A full layer can jam, since a step's products need their whole size in it, which can give a false lack of growth. Growth can be very sensitive to those sizes: making one residue 7% smaller cut one cycle's a hundredfold, and giving fragments that differ only in H their own sizes, in place of one, moved some onsets by over 200 K, in several functionals alike. Growth counts as the film's where it's near its composition, the precursor doesn't go on depositing with its residues, and no one foreign solid stays favoured, with over one atom a nm² of its foreign elements on the face, through all the doses (in unlimited growth, the precursor's) of the last cycle, or of most of the last ones where they swing. One usually is after some dose, so a real film may be impure. Growth doesn't count as self-limited where a longer dose of the precursor, or of a co-reactant with Al or Zn, was found to raise the deposit steeply, to several layers. All four functionals put every checked deposition from a halide, a carbonyl or RuO4 too far uphill, by about half of its enthalpy's mean size, so a lack of growth, or etching, may be false even where they agree. This model missed our pass mark against published processes (70% of each outcome right, and temperatures within 50 K, better than guessing their median and 75% in order). So did an earlier version, whose cases guided its changes. It ran at its own doses, on flat faces, and is fitted to no case, but wasn't built blind to any. Growth counted, self-limited or not, at any temperature that the paper tried, unless one foreign solid stayed favoured. The figures are rev-vdW-DF2's. Its new cases are too few for a pass. Of 6 processes that grew the metal, it grew it in 3, but all of those are just old cases with one more dose. In 6 that grew an oxide or a nitride, it grew no metal, but nothing else either. For 7 precursors, its temperatures of decomposition were a mean 219 K from the published ones (42% of the absolute temperature; +162 K with its sign), or 120 K (23%; +40 K) if their carbon can become graphite, against 85 K for guessing their median. Many of the published ones are only upper bounds, and one is disputed. On the old cases, which are no test of the changes, it grew the metal in 19 of the 24 that did (RPBE in 4, and rev-vdW-DF2 in 2 if every adsorbate crowds every other), and wrongly in 3 of the 11 that didn't. It was off by 78 K (16%; +58 K) in 18 lowest reported temperatures of growth, against 47 K for guessing, and by 267 K (50%; +255 K) in 8 of decomposition, or 126 K (24%; +37 K) with graphite, against 86 K. Temperatures outside 50 to 650 °C count as those ends, and without graphite 9 of the 15 precursors didn't decompose below 650 °C. Most of the processes that grew the metal burn the ligands of Ru, Rh or Ir, and none confirms the model's growth from a chloride, or of a silicide or an aluminide. The model also missed our pass mark on published processes for Co, Cu, Ni, Pt, W and four nitrides, with no silicide or aluminide among them. They were listed beforehand, but the model was then changed after runs on closely related cycles, and a few weren't calculated. In rev-vdW-DF2 it grew the metal in 13 of 15 that did (7 if every adsorbate crowds every other, and 4 in RPBE), though two of those were only a Cu precursor's own decomposition. The count stayed at 13 until more of nitrogen's steps were added, which made it 14, but that came after these results had been seen, so the gain is no test. It grew the metal in just 2 of 12 more that had been set aside as poorer tests. It grew a conducting nitride in 2 of 10 that did, and only from 450 °C. Of 28 that gave an oxide, another nitride or nothing, it wrongly grew the conductor in 11 (4 with that crowding), and nothing in 14. With O₂ or O₃ as the only co-reactant, all 12 processes of Co, Cu, Ni and W really gave oxides, but it gave the metal in 7. It was off by a mean 122 K (23% of the absolute temperature; +89 K with its sign) in 11 lowest reported temperatures of growth, most of all on the nitrides, against 79 K for guessing their median. In 11 temperatures of decomposition, many only bounds and none on Cu or Ni, it was off by 264 K (51%; +264 K), or 135 K (26%; +84 K) with graphite, against 66 K. Those figures count as 650 °C the 2 that didn't grow below that, and the 7 that didn't decompose (1 with graphite)."], "members": [{"member": "CoSi(100)", "note": "Perhaps lower in rev-vdW-DF2, optB88-vdW and RPBE. With shared crowding, 348 K. Any metal from the precursor by itself grows at this compound face's rates, though it would soon cover the face, so such growth may be false. As the precursor lands, a ligand already lets go of much of its hold on the metal, so its binding includes that, and its first barriers aren't those of the whole molecule. Whether a search finds such a form is partly chance, and can make similar precursors' binding differ by over 2 eV. The precursor's carbon has no sink in the model's main runs, so any that stays shuts the face, and limits the growth by assumption. A lack of deposition by the precursor alone, or a window's upper end, is therefore no sign that it's stable. In the other limit, if its carbon can also become graphite with no barrier, which may be too easy, the precursor alone first goes on depositing at 50 °C in rev-vdW-DF2. Only bare C atoms and chains become graphite, so any other fragments can jam the face, and delay that by over 100 K. Each functional takes free Co(Me-amd)2 at its own lowest spin, with 1 unpaired electron in rev-vdW-DF2, but 3 in r²SCAN+rVV10. On the face they all began from rev-vdW-DF2's spin, so one that favours another may bind it too weakly, by up to several tenths of an eV.", "rev-vdW-DF2": 323.0, "r²SCAN+rVV10": 423.0, "optB88-vdW": 323.0, "RPBE": 323.0}, {"member": "CoSi₂(110)", "note": "No temperature can be given in rev-vdW-DF2, r²SCAN+rVV10, optB88-vdW and RPBE. The precursor's carbon has no sink in the model's main runs, so any that stays shuts the face, and limits the growth by assumption. A lack of deposition by the precursor alone, or a window's upper end, is therefore no sign that it's stable. In the other limit, if its carbon can also become graphite with no barrier, which may be too easy, the precursor alone first goes on depositing at 350 °C in rev-vdW-DF2. Only bare C atoms and chains become graphite, so any other fragments can jam the face, and delay that by over 100 K. Each functional takes free Co(Me-amd)2 at its own lowest spin, with 1 unpaired electron in rev-vdW-DF2, but 3 in r²SCAN+rVV10. On the face they all began from rev-vdW-DF2's spin, so one that favours another may bind it too weakly, by up to several tenths of an eV."}, {"member": "CoSi₂(111)", "note": "With shared crowding, 573 K. Any metal from the precursor by itself grows at this compound face's rates, though it would soon cover the face, so such growth may be false. As the precursor lands, a ligand already lets go of much of its hold on the metal, so its binding includes that, and its first barriers aren't those of the whole molecule. Whether a search finds such a form is partly chance, and can make similar precursors' binding differ by over 2 eV. The precursor's carbon has no sink in the model's main runs, so any that stays shuts the face, and limits the growth by assumption. A lack of deposition by the precursor alone, or a window's upper end, is therefore no sign that it's stable. In the other limit, if its carbon can also become graphite with no barrier, which may be too easy, the precursor alone first goes on depositing at 250 °C in rev-vdW-DF2. Only bare C atoms and chains become graphite, so any other fragments can jam the face, and delay that by over 100 K. Each functional takes free Co(Me-amd)2 at its own lowest spin, with 1 unpaired electron in rev-vdW-DF2, but 3 in r²SCAN+rVV10. On the face they all began from rev-vdW-DF2's spin, so one that favours another may bind it too weakly, by up to several tenths of an eV.", "rev-vdW-DF2": 523.0, "r²SCAN+rVV10": 448.0, "optB88-vdW": 548.0, "RPBE": 748.0}], "agreement": {"margin": 25.0, "all methods but RPBE": {"on_each_member's_sign": {"agree": 2, "disagree": 0}, "on_each_pair's_order": {"agree": 0, "disagree": 0, "too_close_to_tell": 1}}, "all methods": {"on_each_member's_sign": {"agree": 2, "disagree": 0}, "on_each_pair's_order": {"agree": 0, "disagree": 0, "too_close_to_tell": 1}}, "r²SCAN+rVV10 against rev-vdW-DF2": {"on_each_member's_sign": {"agree": 2, "disagree": 0}, "on_each_pair's_order": {"agree": 0, "disagree": 0, "too_close_to_tell": 1}, "mean_difference": 12.5, "mean_absolute_difference_as_percent_of_the_mean_size": 20.7, "mean_absolute_difference_in_changes_between_members_as_percent_of_their_mean_size": 87.5}, "optB88-vdW against rev-vdW-DF2": {"on_each_member's_sign": {"agree": 2, "disagree": 0}, "on_each_pair's_order": {"agree": 1, "disagree": 0}, "mean_difference": 12.5, "mean_absolute_difference_as_percent_of_the_mean_size": 3.0, "mean_absolute_difference_in_changes_between_members_as_percent_of_their_mean_size": 12.5}, "RPBE against rev-vdW-DF2": {"on_each_member's_sign": {"agree": 2, "disagree": 0}, "on_each_pair's_order": {"agree": 1, "disagree": 0}, "mean_difference": 112.0, "mean_absolute_difference_as_percent_of_the_mean_size": 26.6, "mean_absolute_difference_in_changes_between_members_as_percent_of_their_mean_size": 112.5}}}, {"quantity": "the lowest temperature at which one dose of the precursor by itself leaves a C atom a nm² in broken ligands, in K", "methods_and_checks": ["Our own mean-field simulations of thermal ALD on one face of the film, every 25 °C from 50 to 650 °C, with rate constants from plane-wave DFT: rev-vdW-DF2's structures and vibrations, and each functional's single points. Doses are 10 Pa of the precursor for 2 s and 100 Pa of each co-reactant for 10 s. optB88-vdW is close kin to rev-vdW-DF2, and RPBE has no dispersion, which can give a molecule a false barrier to landing. The model has only the film's own surface and buries free carbon only where a quantity says so, so it can miss the decomposition that ends a real window. It assumes that by-products never return, so that an uphill cycle can run, that a dose of Si or B limits itself, and that just one layer of a compound film can react in a cycle, and mixes freely. It also assumes that H and a co-reactant's own species don't crowd the precursor's, though in DFT's layers they do. Many windows rest on that, so a note gives rev-vdW-DF2's value with shared crowding where it differs. Each cycle has its own list of steps, whose choice can change a carbon-bearing precursor's growth hundreds of times, and decide whether there is any. A full layer can jam, since a step's products need their whole size in it, which can give a false lack of growth. Growth can be very sensitive to those sizes: making one residue 7% smaller cut one cycle's a hundredfold, and giving fragments that differ only in H their own sizes, in place of one, moved some onsets by over 200 K, in several functionals alike. Growth counts as the film's where it's near its composition, the precursor doesn't go on depositing with its residues, and no one foreign solid stays favoured, with over one atom a nm² of its foreign elements on the face, through all the doses (in unlimited growth, the precursor's) of the last cycle, or of most of the last ones where they swing. One usually is after some dose, so a real film may be impure. Growth doesn't count as self-limited where a longer dose of the precursor, or of a co-reactant with Al or Zn, was found to raise the deposit steeply, to several layers. All four functionals put every checked deposition from a halide, a carbonyl or RuO4 too far uphill, by about half of its enthalpy's mean size, so a lack of growth, or etching, may be false even where they agree. This model missed our pass mark against published processes (70% of each outcome right, and temperatures within 50 K, better than guessing their median and 75% in order). So did an earlier version, whose cases guided its changes. It ran at its own doses, on flat faces, and is fitted to no case, but wasn't built blind to any. Growth counted, self-limited or not, at any temperature that the paper tried, unless one foreign solid stayed favoured. The figures are rev-vdW-DF2's. Its new cases are too few for a pass. Of 6 processes that grew the metal, it grew it in 3, but all of those are just old cases with one more dose. In 6 that grew an oxide or a nitride, it grew no metal, but nothing else either. For 7 precursors, its temperatures of decomposition were a mean 219 K from the published ones (42% of the absolute temperature; +162 K with its sign), or 120 K (23%; +40 K) if their carbon can become graphite, against 85 K for guessing their median. Many of the published ones are only upper bounds, and one is disputed. On the old cases, which are no test of the changes, it grew the metal in 19 of the 24 that did (RPBE in 4, and rev-vdW-DF2 in 2 if every adsorbate crowds every other), and wrongly in 3 of the 11 that didn't. It was off by 78 K (16%; +58 K) in 18 lowest reported temperatures of growth, against 47 K for guessing, and by 267 K (50%; +255 K) in 8 of decomposition, or 126 K (24%; +37 K) with graphite, against 86 K. Temperatures outside 50 to 650 °C count as those ends, and without graphite 9 of the 15 precursors didn't decompose below 650 °C. Most of the processes that grew the metal burn the ligands of Ru, Rh or Ir, and none confirms the model's growth from a chloride, or of a silicide or an aluminide. The model also missed our pass mark on published processes for Co, Cu, Ni, Pt, W and four nitrides, with no silicide or aluminide among them. They were listed beforehand, but the model was then changed after runs on closely related cycles, and a few weren't calculated. In rev-vdW-DF2 it grew the metal in 13 of 15 that did (7 if every adsorbate crowds every other, and 4 in RPBE), though two of those were only a Cu precursor's own decomposition. The count stayed at 13 until more of nitrogen's steps were added, which made it 14, but that came after these results had been seen, so the gain is no test. It grew the metal in just 2 of 12 more that had been set aside as poorer tests. It grew a conducting nitride in 2 of 10 that did, and only from 450 °C. Of 28 that gave an oxide, another nitride or nothing, it wrongly grew the conductor in 11 (4 with that crowding), and nothing in 14. With O₂ or O₃ as the only co-reactant, all 12 processes of Co, Cu, Ni and W really gave oxides, but it gave the metal in 7. It was off by a mean 122 K (23% of the absolute temperature; +89 K with its sign) in 11 lowest reported temperatures of growth, most of all on the nitrides, against 79 K for guessing their median. In 11 temperatures of decomposition, many only bounds and none on Cu or Ni, it was off by 264 K (51%; +264 K), or 135 K (26%; +84 K) with graphite, against 66 K. Those figures count as 650 °C the 2 that didn't grow below that, and the 7 that didn't decompose (1 with graphite)."], "members": [{"member": "CoSi(100)", "note": "Perhaps lower in rev-vdW-DF2, r²SCAN+rVV10 and optB88-vdW. Any metal from the precursor by itself grows at this compound face's rates, though it would soon cover the face, so such growth may be false. As the precursor lands, a ligand already lets go of much of its hold on the metal, so its binding includes that, and its first barriers aren't those of the whole molecule. Whether a search finds such a form is partly chance, and can make similar precursors' binding differ by over 2 eV. The precursor's carbon has no sink in the model's main runs, so any that stays shuts the face, and limits the growth by assumption. A lack of deposition by the precursor alone, or a window's upper end, is therefore no sign that it's stable. In the other limit, if its carbon can also become graphite with no barrier, which may be too easy, the precursor alone first goes on depositing at 50 °C in rev-vdW-DF2. Only bare C atoms and chains become graphite, so any other fragments can jam the face, and delay that by over 100 K. Each functional takes free Co(Me-amd)2 at its own lowest spin, with 1 unpaired electron in rev-vdW-DF2, but 3 in r²SCAN+rVV10. On the face they all began from rev-vdW-DF2's spin, so one that favours another may bind it too weakly, by up to several tenths of an eV.", "rev-vdW-DF2": 323.0, "r²SCAN+rVV10": 323.0, "optB88-vdW": 323.0, "RPBE": 348.0}, {"member": "CoSi₂(110)", "note": "None up to 923 K in RPBE. Perhaps lower in rev-vdW-DF2, r²SCAN+rVV10 and optB88-vdW. The precursor's carbon has no sink in the model's main runs, so any that stays shuts the face, and limits the growth by assumption. A lack of deposition by the precursor alone, or a window's upper end, is therefore no sign that it's stable. In the other limit, if its carbon can also become graphite with no barrier, which may be too easy, the precursor alone first goes on depositing at 350 °C in rev-vdW-DF2. Only bare C atoms and chains become graphite, so any other fragments can jam the face, and delay that by over 100 K. Each functional takes free Co(Me-amd)2 at its own lowest spin, with 1 unpaired electron in rev-vdW-DF2, but 3 in r²SCAN+rVV10. On the face they all began from rev-vdW-DF2's spin, so one that favours another may bind it too weakly, by up to several tenths of an eV.", "rev-vdW-DF2": 323.0, "r²SCAN+rVV10": 323.0, "optB88-vdW": 323.0}, {"member": "CoSi₂(111)", "note": "Perhaps lower in rev-vdW-DF2, r²SCAN+rVV10, optB88-vdW and RPBE. With shared crowding, 398 K. Any metal from the precursor by itself grows at this compound face's rates, though it would soon cover the face, so such growth may be false. As the precursor lands, a ligand already lets go of much of its hold on the metal, so its binding includes that, and its first barriers aren't those of the whole molecule. Whether a search finds such a form is partly chance, and can make similar precursors' binding differ by over 2 eV. The precursor's carbon has no sink in the model's main runs, so any that stays shuts the face, and limits the growth by assumption. A lack of deposition by the precursor alone, or a window's upper end, is therefore no sign that it's stable. In the other limit, if its carbon can also become graphite with no barrier, which may be too easy, the precursor alone first goes on depositing at 250 °C in rev-vdW-DF2. Only bare C atoms and chains become graphite, so any other fragments can jam the face, and delay that by over 100 K. Each functional takes free Co(Me-amd)2 at its own lowest spin, with 1 unpaired electron in rev-vdW-DF2, but 3 in r²SCAN+rVV10. On the face they all began from rev-vdW-DF2's spin, so one that favours another may bind it too weakly, by up to several tenths of an eV.", "rev-vdW-DF2": 323.0, "r²SCAN+rVV10": 323.0, "optB88-vdW": 323.0, "RPBE": 323.0}], "agreement": {"margin": 25.0, "all methods but RPBE": {"on_each_member's_sign": {"agree": 3, "disagree": 0}, "on_each_pair's_order": {"agree": 0, "disagree": 0, "too_close_to_tell": 3}}, "all methods": {"on_each_member's_sign": {"agree": 3, "disagree": 0}, "on_each_pair's_order": {"agree": 0, "disagree": 0, "too_close_to_tell": 3}}, "r²SCAN+rVV10 against rev-vdW-DF2": {"on_each_member's_sign": {"agree": 3, "disagree": 0}, "on_each_pair's_order": {"agree": 0, "disagree": 0, "too_close_to_tell": 3}, "mean_difference": 0.0, "mean_absolute_difference_as_percent_of_the_mean_size": 0.0, "mean_absolute_difference_in_changes_between_members_as_percent_of_their_mean_size": null}, "optB88-vdW against rev-vdW-DF2": {"on_each_member's_sign": {"agree": 3, "disagree": 0}, "on_each_pair's_order": {"agree": 0, "disagree": 0, "too_close_to_tell": 3}, "mean_difference": 0.0, "mean_absolute_difference_as_percent_of_the_mean_size": 0.0, "mean_absolute_difference_in_changes_between_members_as_percent_of_their_mean_size": null}, "RPBE against rev-vdW-DF2": {"on_each_member's_sign": {"agree": 2, "disagree": 0}, "on_each_pair's_order": {"agree": 0, "disagree": 0, "too_close_to_tell": 1}, "mean_difference": 12.5, "mean_absolute_difference_as_percent_of_the_mean_size": 3.9, "mean_absolute_difference_in_changes_between_members_as_percent_of_their_mean_size": null}}}, {"quantity": "the lowest temperature at which the precursor by itself goes on depositing if its carbon can also become graphite with no barrier, in K", "methods_and_checks": ["Our own mean-field simulations of thermal ALD on one face of the film, every 25 °C from 50 to 650 °C, with rate constants from plane-wave DFT: rev-vdW-DF2's structures and vibrations, and each functional's single points. Doses are 10 Pa of the precursor for 2 s and 100 Pa of each co-reactant for 10 s. optB88-vdW is close kin to rev-vdW-DF2, and RPBE has no dispersion, which can give a molecule a false barrier to landing. The model has only the film's own surface and buries free carbon only where a quantity says so, so it can miss the decomposition that ends a real window. It assumes that by-products never return, so that an uphill cycle can run, that a dose of Si or B limits itself, and that just one layer of a compound film can react in a cycle, and mixes freely. It also assumes that H and a co-reactant's own species don't crowd the precursor's, though in DFT's layers they do. Many windows rest on that, so a note gives rev-vdW-DF2's value with shared crowding where it differs. Each cycle has its own list of steps, whose choice can change a carbon-bearing precursor's growth hundreds of times, and decide whether there is any. A full layer can jam, since a step's products need their whole size in it, which can give a false lack of growth. Growth can be very sensitive to those sizes: making one residue 7% smaller cut one cycle's a hundredfold, and giving fragments that differ only in H their own sizes, in place of one, moved some onsets by over 200 K, in several functionals alike. Growth counts as the film's where it's near its composition, the precursor doesn't go on depositing with its residues, and no one foreign solid stays favoured, with over one atom a nm² of its foreign elements on the face, through all the doses (in unlimited growth, the precursor's) of the last cycle, or of most of the last ones where they swing. One usually is after some dose, so a real film may be impure. Growth doesn't count as self-limited where a longer dose of the precursor, or of a co-reactant with Al or Zn, was found to raise the deposit steeply, to several layers. All four functionals put every checked deposition from a halide, a carbonyl or RuO4 too far uphill, by about half of its enthalpy's mean size, so a lack of growth, or etching, may be false even where they agree. This model missed our pass mark against published processes (70% of each outcome right, and temperatures within 50 K, better than guessing their median and 75% in order). So did an earlier version, whose cases guided its changes. It ran at its own doses, on flat faces, and is fitted to no case, but wasn't built blind to any. Growth counted, self-limited or not, at any temperature that the paper tried, unless one foreign solid stayed favoured. The figures are rev-vdW-DF2's. Its new cases are too few for a pass. Of 6 processes that grew the metal, it grew it in 3, but all of those are just old cases with one more dose. In 6 that grew an oxide or a nitride, it grew no metal, but nothing else either. For 7 precursors, its temperatures of decomposition were a mean 219 K from the published ones (42% of the absolute temperature; +162 K with its sign), or 120 K (23%; +40 K) if their carbon can become graphite, against 85 K for guessing their median. Many of the published ones are only upper bounds, and one is disputed. On the old cases, which are no test of the changes, it grew the metal in 19 of the 24 that did (RPBE in 4, and rev-vdW-DF2 in 2 if every adsorbate crowds every other), and wrongly in 3 of the 11 that didn't. It was off by 78 K (16%; +58 K) in 18 lowest reported temperatures of growth, against 47 K for guessing, and by 267 K (50%; +255 K) in 8 of decomposition, or 126 K (24%; +37 K) with graphite, against 86 K. Temperatures outside 50 to 650 °C count as those ends, and without graphite 9 of the 15 precursors didn't decompose below 650 °C. Most of the processes that grew the metal burn the ligands of Ru, Rh or Ir, and none confirms the model's growth from a chloride, or of a silicide or an aluminide. The model also missed our pass mark on published processes for Co, Cu, Ni, Pt, W and four nitrides, with no silicide or aluminide among them. They were listed beforehand, but the model was then changed after runs on closely related cycles, and a few weren't calculated. In rev-vdW-DF2 it grew the metal in 13 of 15 that did (7 if every adsorbate crowds every other, and 4 in RPBE), though two of those were only a Cu precursor's own decomposition. The count stayed at 13 until more of nitrogen's steps were added, which made it 14, but that came after these results had been seen, so the gain is no test. It grew the metal in just 2 of 12 more that had been set aside as poorer tests. It grew a conducting nitride in 2 of 10 that did, and only from 450 °C. Of 28 that gave an oxide, another nitride or nothing, it wrongly grew the conductor in 11 (4 with that crowding), and nothing in 14. With O₂ or O₃ as the only co-reactant, all 12 processes of Co, Cu, Ni and W really gave oxides, but it gave the metal in 7. It was off by a mean 122 K (23% of the absolute temperature; +89 K with its sign) in 11 lowest reported temperatures of growth, most of all on the nitrides, against 79 K for guessing their median. In 11 temperatures of decomposition, many only bounds and none on Cu or Ni, it was off by 264 K (51%; +264 K), or 135 K (26%; +84 K) with graphite, against 66 K. Those figures count as 650 °C the 2 that didn't grow below that, and the 7 that didn't decompose (1 with graphite)."], "members": [{"member": "CoSi(100)", "note": "Perhaps lower in rev-vdW-DF2, optB88-vdW and RPBE. With shared crowding, 348 K. Any metal from the precursor by itself grows at this compound face's rates, though it would soon cover the face, so such growth may be false. As the precursor lands, a ligand already lets go of much of its hold on the metal, so its binding includes that, and its first barriers aren't those of the whole molecule. Whether a search finds such a form is partly chance, and can make similar precursors' binding differ by over 2 eV. The precursor's carbon has no sink in the model's main runs, so any that stays shuts the face, and limits the growth by assumption. A lack of deposition by the precursor alone, or a window's upper end, is therefore no sign that it's stable. In the other limit, if its carbon can also become graphite with no barrier, which may be too easy, the precursor alone first goes on depositing at 50 °C in rev-vdW-DF2. Only bare C atoms and chains become graphite, so any other fragments can jam the face, and delay that by over 100 K. Each functional takes free Co(Me-amd)2 at its own lowest spin, with 1 unpaired electron in rev-vdW-DF2, but 3 in r²SCAN+rVV10. On the face they all began from rev-vdW-DF2's spin, so one that favours another may bind it too weakly, by up to several tenths of an eV.", "rev-vdW-DF2": 323.0, "r²SCAN+rVV10": 423.0, "optB88-vdW": 323.0, "RPBE": 323.0}, {"member": "CoSi₂(110)", "note": "No temperature can be given in RPBE. With shared crowding, none. The precursor's carbon has no sink in the model's main runs, so any that stays shuts the face, and limits the growth by assumption. A lack of deposition by the precursor alone, or a window's upper end, is therefore no sign that it's stable. In the other limit, if its carbon can also become graphite with no barrier, which may be too easy, the precursor alone first goes on depositing at 350 °C in rev-vdW-DF2. Only bare C atoms and chains become graphite, so any other fragments can jam the face, and delay that by over 100 K. Each functional takes free Co(Me-amd)2 at its own lowest spin, with 1 unpaired electron in rev-vdW-DF2, but 3 in r²SCAN+rVV10. On the face they all began from rev-vdW-DF2's spin, so one that favours another may bind it too weakly, by up to several tenths of an eV.", "rev-vdW-DF2": 623.0, "r²SCAN+rVV10": 698.0, "optB88-vdW": 598.0}, {"member": "CoSi₂(111)", "note": "With shared crowding, 573 K. Any metal from the precursor by itself grows at this compound face's rates, though it would soon cover the face, so such growth may be false. As the precursor lands, a ligand already lets go of much of its hold on the metal, so its binding includes that, and its first barriers aren't those of the whole molecule. Whether a search finds such a form is partly chance, and can make similar precursors' binding differ by over 2 eV. The precursor's carbon has no sink in the model's main runs, so any that stays shuts the face, and limits the growth by assumption. A lack of deposition by the precursor alone, or a window's upper end, is therefore no sign that it's stable. In the other limit, if its carbon can also become graphite with no barrier, which may be too easy, the precursor alone first goes on depositing at 250 °C in rev-vdW-DF2. Only bare C atoms and chains become graphite, so any other fragments can jam the face, and delay that by over 100 K. Each functional takes free Co(Me-amd)2 at its own lowest spin, with 1 unpaired electron in rev-vdW-DF2, but 3 in r²SCAN+rVV10. On the face they all began from rev-vdW-DF2's spin, so one that favours another may bind it too weakly, by up to several tenths of an eV.", "rev-vdW-DF2": 523.0, "r²SCAN+rVV10": 448.0, "optB88-vdW": 548.0, "RPBE": 748.0}], "agreement": {"margin": 25.0, "all methods but RPBE": {"on_each_member's_sign": {"agree": 3, "disagree": 0}, "on_each_pair's_order": {"agree": 2, "disagree": 0, "too_close_to_tell": 1}}, "all methods": {"on_each_member's_sign": {"agree": 3, "disagree": 0}, "on_each_pair's_order": {"agree": 2, "disagree": 0, "too_close_to_tell": 1}}, "r²SCAN+rVV10 against rev-vdW-DF2": {"on_each_member's_sign": {"agree": 3, "disagree": 0}, "on_each_pair's_order": {"agree": 2, "disagree": 0, "too_close_to_tell": 1}, "mean_difference": 33.3, "mean_absolute_difference_as_percent_of_the_mean_size": 17.0, "mean_absolute_difference_in_changes_between_members_as_percent_of_their_mean_size": 58.3}, "optB88-vdW against rev-vdW-DF2": {"on_each_member's_sign": {"agree": 3, "disagree": 0}, "on_each_pair's_order": {"agree": 3, "disagree": 0}, "mean_difference": 0.0, "mean_absolute_difference_as_percent_of_the_mean_size": 3.4, "mean_absolute_difference_in_changes_between_members_as_percent_of_their_mean_size": 16.7}, "RPBE against rev-vdW-DF2": {"on_each_member's_sign": {"agree": 2, "disagree": 0}, "on_each_pair's_order": {"agree": 1, "disagree": 0}, "mean_difference": 112.0, "mean_absolute_difference_as_percent_of_the_mean_size": 26.6, "mean_absolute_difference_in_changes_between_members_as_percent_of_their_mean_size": 112.5}}}, {"quantity": "the width of the film's window of self-limited growth up to 400 °C, in K (25 for each temperature in it)", "methods_and_checks": ["Our own mean-field simulations of thermal ALD on one face of the film, every 25 °C from 50 to 650 °C, with rate constants from plane-wave DFT: rev-vdW-DF2's structures and vibrations, and each functional's single points. Doses are 10 Pa of the precursor for 2 s and 100 Pa of each co-reactant for 10 s. optB88-vdW is close kin to rev-vdW-DF2, and RPBE has no dispersion, which can give a molecule a false barrier to landing. The model has only the film's own surface and buries free carbon only where a quantity says so, so it can miss the decomposition that ends a real window. It assumes that by-products never return, so that an uphill cycle can run, that a dose of Si or B limits itself, and that just one layer of a compound film can react in a cycle, and mixes freely. It also assumes that H and a co-reactant's own species don't crowd the precursor's, though in DFT's layers they do. Many windows rest on that, so a note gives rev-vdW-DF2's value with shared crowding where it differs. Each cycle has its own list of steps, whose choice can change a carbon-bearing precursor's growth hundreds of times, and decide whether there is any. A full layer can jam, since a step's products need their whole size in it, which can give a false lack of growth. Growth can be very sensitive to those sizes: making one residue 7% smaller cut one cycle's a hundredfold, and giving fragments that differ only in H their own sizes, in place of one, moved some onsets by over 200 K, in several functionals alike. Growth counts as the film's where it's near its composition, the precursor doesn't go on depositing with its residues, and no one foreign solid stays favoured, with over one atom a nm² of its foreign elements on the face, through all the doses (in unlimited growth, the precursor's) of the last cycle, or of most of the last ones where they swing. One usually is after some dose, so a real film may be impure. Growth doesn't count as self-limited where a longer dose of the precursor, or of a co-reactant with Al or Zn, was found to raise the deposit steeply, to several layers. All four functionals put every checked deposition from a halide, a carbonyl or RuO4 too far uphill, by about half of its enthalpy's mean size, so a lack of growth, or etching, may be false even where they agree. This model missed our pass mark against published processes (70% of each outcome right, and temperatures within 50 K, better than guessing their median and 75% in order). So did an earlier version, whose cases guided its changes. It ran at its own doses, on flat faces, and is fitted to no case, but wasn't built blind to any. Growth counted, self-limited or not, at any temperature that the paper tried, unless one foreign solid stayed favoured. The figures are rev-vdW-DF2's. Its new cases are too few for a pass. Of 6 processes that grew the metal, it grew it in 3, but all of those are just old cases with one more dose. In 6 that grew an oxide or a nitride, it grew no metal, but nothing else either. For 7 precursors, its temperatures of decomposition were a mean 219 K from the published ones (42% of the absolute temperature; +162 K with its sign), or 120 K (23%; +40 K) if their carbon can become graphite, against 85 K for guessing their median. Many of the published ones are only upper bounds, and one is disputed. On the old cases, which are no test of the changes, it grew the metal in 19 of the 24 that did (RPBE in 4, and rev-vdW-DF2 in 2 if every adsorbate crowds every other), and wrongly in 3 of the 11 that didn't. It was off by 78 K (16%; +58 K) in 18 lowest reported temperatures of growth, against 47 K for guessing, and by 267 K (50%; +255 K) in 8 of decomposition, or 126 K (24%; +37 K) with graphite, against 86 K. Temperatures outside 50 to 650 °C count as those ends, and without graphite 9 of the 15 precursors didn't decompose below 650 °C. Most of the processes that grew the metal burn the ligands of Ru, Rh or Ir, and none confirms the model's growth from a chloride, or of a silicide or an aluminide. The model also missed our pass mark on published processes for Co, Cu, Ni, Pt, W and four nitrides, with no silicide or aluminide among them. They were listed beforehand, but the model was then changed after runs on closely related cycles, and a few weren't calculated. In rev-vdW-DF2 it grew the metal in 13 of 15 that did (7 if every adsorbate crowds every other, and 4 in RPBE), though two of those were only a Cu precursor's own decomposition. The count stayed at 13 until more of nitrogen's steps were added, which made it 14, but that came after these results had been seen, so the gain is no test. It grew the metal in just 2 of 12 more that had been set aside as poorer tests. It grew a conducting nitride in 2 of 10 that did, and only from 450 °C. Of 28 that gave an oxide, another nitride or nothing, it wrongly grew the conductor in 11 (4 with that crowding), and nothing in 14. With O₂ or O₃ as the only co-reactant, all 12 processes of Co, Cu, Ni and W really gave oxides, but it gave the metal in 7. It was off by a mean 122 K (23% of the absolute temperature; +89 K with its sign) in 11 lowest reported temperatures of growth, most of all on the nitrides, against 79 K for guessing their median. In 11 temperatures of decomposition, many only bounds and none on Cu or Ni, it was off by 264 K (51%; +264 K), or 135 K (26%; +84 K) with graphite, against 66 K. Those figures count as 650 °C the 2 that didn't grow below that, and the 7 that didn't decompose (1 with graphite)."], "members": [{"member": "CoSi(100)", "note": "Any metal from the precursor by itself grows at this compound face's rates, though it would soon cover the face, so such growth may be false. As the precursor lands, a ligand already lets go of much of its hold on the metal, so its binding includes that, and its first barriers aren't those of the whole molecule. Whether a search finds such a form is partly chance, and can make similar precursors' binding differ by over 2 eV. The precursor's carbon has no sink in the model's main runs, so any that stays shuts the face, and limits the growth by assumption. A lack of deposition by the precursor alone, or a window's upper end, is therefore no sign that it's stable. In the other limit, if its carbon can also become graphite with no barrier, which may be too easy, the precursor alone first goes on depositing at 50 °C in rev-vdW-DF2. Only bare C atoms and chains become graphite, so any other fragments can jam the face, and delay that by over 100 K. Each functional takes free Co(Me-amd)2 at its own lowest spin, with 1 unpaired electron in rev-vdW-DF2, but 3 in r²SCAN+rVV10. On the face they all began from rev-vdW-DF2's spin, so one that favours another may bind it too weakly, by up to several tenths of an eV. In rev-vdW-DF2 at 150 to 200 °C a dose converts or removes nearly all of the main solid in the one layer within reach, so with a deeper reach it might go on.", "rev-vdW-DF2": 0.0, "r²SCAN+rVV10": 0.0, "optB88-vdW": 0.0, "RPBE": 0.0}, {"member": "CoSi₂(110)", "note": "The precursor's carbon has no sink in the model's main runs, so any that stays shuts the face, and limits the growth by assumption. A lack of deposition by the precursor alone, or a window's upper end, is therefore no sign that it's stable. In the other limit, if its carbon can also become graphite with no barrier, which may be too easy, the precursor alone first goes on depositing at 350 °C in rev-vdW-DF2. Only bare C atoms and chains become graphite, so any other fragments can jam the face, and delay that by over 100 K. Each functional takes free Co(Me-amd)2 at its own lowest spin, with 1 unpaired electron in rev-vdW-DF2, but 3 in r²SCAN+rVV10. On the face they all began from rev-vdW-DF2's spin, so one that favours another may bind it too weakly, by up to several tenths of an eV.", "rev-vdW-DF2": 0.0, "r²SCAN+rVV10": 0.0, "optB88-vdW": 0.0, "RPBE": 0.0}, {"member": "CoSi₂(111)", "note": "With shared crowding, 0 K. At 300 °C rev-vdW-DF2 favours solid C after Co(Me-amd)2, by 1.13 eV an atom. The model keeps such atoms on top, for another dose to remove, so a real film may be less pure, or that solid. Any metal from the precursor by itself grows at this compound face's rates, though it would soon cover the face, so such growth may be false. As the precursor lands, a ligand already lets go of much of its hold on the metal, so its binding includes that, and its first barriers aren't those of the whole molecule. Whether a search finds such a form is partly chance, and can make similar precursors' binding differ by over 2 eV. The precursor's carbon has no sink in the model's main runs, so any that stays shuts the face, and limits the growth by assumption. A lack of deposition by the precursor alone, or a window's upper end, is therefore no sign that it's stable. In the other limit, if its carbon can also become graphite with no barrier, which may be too easy, the precursor alone first goes on depositing at 250 °C in rev-vdW-DF2. Only bare C atoms and chains become graphite, so any other fragments can jam the face, and delay that by over 100 K. Each functional takes free Co(Me-amd)2 at its own lowest spin, with 1 unpaired electron in rev-vdW-DF2, but 3 in r²SCAN+rVV10. On the face they all began from rev-vdW-DF2's spin, so one that favours another may bind it too weakly, by up to several tenths of an eV. At 150 °C in rev-vdW-DF2 the cycles don't settle, but swing, and their mean is given. Such swings need the model's uniform layer, and may not be real. In rev-vdW-DF2 at 200 to 400 °C a dose converts or removes nearly all of the main solid in the one layer within reach, so with a deeper reach it might go on.", "rev-vdW-DF2": 50.0, "r²SCAN+rVV10": 0.0, "optB88-vdW": 25.0, "RPBE": 0.0}], "agreement": {"margin": 25.0, "all methods but RPBE": {"on_each_member's_sign": {"agree": 0, "disagree": 0, "too_close_to_tell": 3}, "on_each_pair's_order": {"agree": 0, "disagree": 0, "too_close_to_tell": 3}}, "all methods": {"on_each_member's_sign": {"agree": 0, "disagree": 0, "too_close_to_tell": 3}, "on_each_pair's_order": {"agree": 0, "disagree": 0, "too_close_to_tell": 3}}, "r²SCAN+rVV10 against rev-vdW-DF2": {"on_each_member's_sign": {"agree": 0, "disagree": 0, "too_close_to_tell": 3}, "on_each_pair's_order": {"agree": 0, "disagree": 0, "too_close_to_tell": 3}, "mean_difference": -16.7, "mean_absolute_difference_as_percent_of_the_mean_size": null, "mean_absolute_difference_in_changes_between_members_as_percent_of_their_mean_size": 100.0}, "optB88-vdW against rev-vdW-DF2": {"on_each_member's_sign": {"agree": 0, "disagree": 0, "too_close_to_tell": 3}, "on_each_pair's_order": {"agree": 0, "disagree": 0, "too_close_to_tell": 3}, "mean_difference": -8.33, "mean_absolute_difference_as_percent_of_the_mean_size": null, "mean_absolute_difference_in_changes_between_members_as_percent_of_their_mean_size": 50.0}, "RPBE against rev-vdW-DF2": {"on_each_member's_sign": {"agree": 0, "disagree": 0, "too_close_to_tell": 3}, "on_each_pair's_order": {"agree": 0, "disagree": 0, "too_close_to_tell": 3}, "mean_difference": -16.7, "mean_absolute_difference_as_percent_of_the_mean_size": null, "mean_absolute_difference_in_changes_between_members_as_percent_of_their_mean_size": 100.0}}}]}